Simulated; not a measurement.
{"formula": "Fr2LiH3", "space_group": "Cmcm", "property": "Bader charges", "method": {"name": "r²SCAN+rVV10, with Bader's analysis of the density", "program": "our DFT code", "known_error": "In our tests on over 100 crystals, our DFT code's and VASP's mean charges of an element differed by 0.01 e in the median, and by about 0.3 e at most, in perchlorates, where our DFT code's match a calculation with all the electrons."}, "notes": ["A Bader charge is not an oxidation state: in a salt it's usually smaller, and in an alloy it also counts how the atoms share the space.", "Our own script averages the atoms' charges, and gives any maximum of the density on a bond between two like atoms of a non-metal or metalloid to those atoms.", "The values leave out spin–orbit coupling.", "The remaining notes are on the crystal's structure and ground state.", "Nearly all the compounds of Fr from which the hull is built are copies of like elements' compounds, so a missing competing phase is likelier than usual.", "The gap in r²SCAN+rVV10 is typically 20 to 30% too narrow, by our tests."], "values": {"mean_charges_e": {"Fr": 0.75, "Li": 0.87, "H": -0.79}, "mean_basin_volumes_Å3": {"Fr": 44.2, "Li": 4.0, "H": 18.0}}, "structure": {"cell": {"a": 14.138, "b": 6.626, "c": 6.281}, "sites": [["Fr", "8g", 0.1492, 0.2428, 0.25], ["Li", "4c", 0, 0.8284, 0.25], ["H", "4a", 0, 0, 0], ["H", "8g", 0.123, 0.7078, 0.25]], "relaxed_in": "r²SCAN+rVV10", "starting_structure": "a guess, made by putting other elements into another crystal's structure, with its cell estimated from like compounds, by learned potentials and a fit to DFT's volumes"}, "ground_state": {"method": "r²SCAN+rVV10", "program": "our DFT code", "energy_above_hull_meV_per_atom": 20, "magnetic_order": "none"}, "run_times": {"this_property": ["Our DFT code, r²SCAN+rVV10 single point with Bader charges (12 atoms, 128 k-points): 46 s on 4 vCPUs (Intel Xeon)."]}}